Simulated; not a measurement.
{"reaction": "Cu(acac) + CH4 → CuH(acac)(CH3)", "what": "Oxidative addition in the gas: the metal inserts into the C–H bond of CH4.", "abbreviations": {"acac": "acetylacetonate, C5H7O2"}, "about": "One reaction of two uncharged molecules in the gas. The first is a precursor for atomic layer or chemical vapour deposition, a fragment of one or the product of its earlier exchanges, and the other a co-reactant, etchant, by-product or radical that it may meet. Such reactions run where doses overlap, and are only analogues of those on a surface. The reaction was listed by rule, so the same pair may react faster in another way, and its molecules may never have been made. Each is taken as a monomer, though some, such as BH3 and many of Al's, dimerise. Formulas show which atoms are joined, and no multiple bonds.", "method": {"program": "PySCF 2.15.1, in Gaussian basis sets with density fitting. Elements beyond Kr have scalar-relativistic core potentials, and lighter ones no relativity.", "search": "The learned potential OrbMol-v2 searched each molecule's shapes, conformers and spins. It sought the path from random guesses with the bonds half made, and by drawing the free molecules together, and followed each saddle down on both sides. Isomers of one complex are taken to interconvert freely.", "structures": "The lowest few forms of each molecule and the lowest path's saddles were relaxed in ωB97X-D3(BJ), in def2-TZVP with def2-SVP on C and H. So were that path's intermediates, and the reactants' complex and the deepest one where the potential binds them by over 34 kJ/mol, in one whole spin. That functional also gave the harmonic vibrations (by finite differences), the dipoles, the Mayer bond orders and the Hirshfeld charges, whose free atoms are spherical, spin-restricted Hartree–Fock ones.", "energies": "Single points on those structures in def2-TZVPD, with no counterpoise correction. ωB97M-V is the main method, and each molecule has the spin that is lowest in it. Open shells are unrestricted, and so is a singlet saddle, pair's complex or molecule with a partly filled d shell, where ωB97X-D3(BJ) finds that lower. Those states were tested for stability only in that functional, from which the others start. The d⁰ molecules of Cr, Ru and Os were tested too, unless a doubt says otherwise, but are taken as open shells only where all four functionals prefer that by 8 kJ/mol or more, since exact exchange favours it. Other singlet molecules are restricted and untested. r²SCAN has no exact exchange, and usually puts barriers too low. Spin–orbit coupling is left out, but for the levels of free O, OH and halogen atoms, which are from separate first-order PBE0 runs in our DFT code.", "thermal_terms": "Ideal gases at 1 bar, of rigid rotors with unscaled harmonic vibrations, each in one conformer. The entropy of modes under about 100 cm⁻¹ is damped by Grimme's formula. All the methods share these terms."}, "known_errors": ["Against measurements on small molecules, ωB97M-V missed three of our five marks. Its reaction enthalpies are off by 7 kJ/mol on average (8%) in 27 cases with no transition metal, which passed, and by 20 (24%) in 14 with one, which missed. Its 16 rates of abstraction are off threefold on average, which passed. Its 12 other rates are off twentyfold, and their changes between like cases by 106%, which missed. The worst are its only two of transition metals: Ti(NMe2)4 with NH3 is ten million times too slow, for no known reason, and Fe(CO)4 with H2, which changes spin, 20,000 times too fast. Its 20 activation energies are off by 7 kJ/mol (42%), which missed. In that order CCSD(T), which lacks that Ti case, is off by 6%, 16%, elevenfold, eightfold and 21%. Four more cases have no calculated rate. Nearly all the rates are of silanes and germanes, and none is of Mo, W, Ru, Rh or Ir, nor of an exchange between centres, a silylation, an addition to an oxo or a transfer of O.", "In 47 random cases with a rate, most of them small, a separate search from other random starts gave one over ten times higher in 1 (2%), by 300,000 times, and over ten times lower in 2.", "DFT refines only the potential's lowest saddle for a stage, unless that fails. "], "caution": "Some of these results are doubtful; see the notes after them.", "molecules": {"Cu(acac)": {"spin": "singlet", "charges_e": ["Cu +0.41"], "dipole_D": 0.51, "symmetry_number": 2}, "CH4": {"spin": "singlet", "reacting_bonds": ["C–H 1.10 Å, order 1.00"], "dipole_D": 0.0, "symmetry_number": 12}, "CuH(acac)(CH3)": {"spin": "triplet", "reacting_bonds": ["Cu–C 2.54 Å, order 0.19", "Cu–H 1.51 Å, order 0.93"], "charges_e": ["Cu +0.50"], "dipole_D": 3.44, "symmetry_number": 1}}, "the_parted_bond_in_the_product": "C–H 3.21 Å, order 0.00", "reaction_enthalpy_at_298_K_kJ_mol": {"ωB97M-V": 264.2, "PW6B95-D3(BJ)": 258.7, "PBE0-D3(BJ)": 243.2, "r²SCAN-D4": 197.2, "range": "67.0 kJ/mol, 28% of their mean size", "signs": "agree"}, "of_which_zero_point_kJ_mol": -14.2, "reaction_entropy_at_298_K_J_mol_K": -93.0, "ωB97M-V_reaction_free_energy_at_1_bar_kJ_mol": {"100 °C": 299.3, "200 °C": 308.8, "300 °C": 317.8, "400 °C": 326.5}, "paths": [{"whole_spin": "singlet", "tries": 264, "path": "None was found, which doesn't show that the reaction is slow."}, {"whole_spin": "triplet", "tries": 144, "path": "The lowest found, which DFT didn't confirm whole, so it has no rate. A lower one may exist.", "stages": [{"no_saddle_in_DFT": "The potential has one between the reactants' complex and the product. DFT converged no saddle from it.", "electronic_energy_of_the_potentials_saddle_over_the_free_reactants_kJ_mol": {"ωB97M-V": 411.8, "PW6B95-D3(BJ)": 374.9, "PBE0-D3(BJ)": 354.1, "r²SCAN-D4": 284.4, "range": "127.4 kJ/mol, 36% of their mean size", "signs": "agree"}}]}], "doubts": ["Some of these results are doubtful; see the notes after them."], "notes_on_the_results": {"caution": ["No singlet minimum was found for CuH(acac)(CH3). In ωB97X-D3(BJ) every such start rearranged, the best to a form at least 314 kJ/mol lower, in which a new C–H bond has formed. So the values below are for a high-lying triplet, and not for what the pair would really form."], "doubts": ["In ωB97X-D3(BJ) CuH(acac)(CH3) has a singlet form at least 314 kJ/mol lower, in which a new C–H bond has formed, so it may not last."]}, "run_times": ["search over shapes, conformers and spins, with the learned potential OrbMol-v2, 3 runs (5 to 20 atoms): 9 to 98 s each on 4 vCPUs (AMD EPYC, Intel Xeon).", "ωB97X-D3(BJ) relaxations and vibrations, and single points in four functionals, in PySCF, 2 runs (15 to 20 atoms): 733 to 3,540 s each on 8 vCPUs (AMD EPYC).", "ωB97X-D3(BJ) relaxations and vibrations, and single points in four functionals, in PySCF (5 atoms): 15 s on 4 vCPUs (AMD EPYC).", "search for a reaction's path, with the learned potential OrbMol-v2, 4 runs (20 atoms): 732 to 1,104 s each on 16 vCPUs (AMD EPYC).", "ωB97X-D3(BJ) saddle search and vibrations, and single points in four functionals, in PySCF (20 atoms): 22,130 s on 8 vCPUs (AMD EPYC)."]}